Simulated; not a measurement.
{"material": "Fm-3m HfO₂(111) on C2/c LuNbO₄(22-1)", "family": "junctions of semiconductors and insulators", "design": {"substrate": "LuNbO4", "film": "HfO2 Fm-3m", "fit": 1}, "method": "One abrupt interface between two stoichiometric slabs in vacuum, at 0 K, with the film strained to the substrate. Indices are on the axes of each space group's standard setting. Each crystal was relaxed beforehand in r²SCAN+rVV10 in VASP. The learned potential PET-MAD ranked its faces and endings, and with D3 chose the arrangement, and but for magnetic metals and some other magnets set the film's thinning and inner displacements and each slab's far face, which DFT holds as they are. r²SCAN+rVV10 in our DFT code (PAW, 480 eV, dipole correction) relaxed up to 6 Å on each side of the interface, and the same atoms of each slab alone, for up to three pairs of endings. The values are those of the pair with the highest work of separation less the cost of its two cuts, which is the potential's less what the bare slabs gain in DFT. Band edges are those of the unstrained bulk crystals in HSE06, plus any spin–orbit shift from r²SCAN in VASP, lined up by the atoms' potentials in each slab's middle, and followed to the interface along any field there.", "check_against_measurements": {"summary": "The valence offsets were compared with published measurements on 103 pairs, whatever face was measured, and the conduction offsets on 40, many of them derived from measured gaps. They were 0.91 and 0.93 eV off (root mean square). Half of the valence offsets were within 0.38 eV, but 19 missed by over 1 eV, and the worst by 3.9 eV. Sorted afterwards, those with a face that is said to be made neutral by a partly filled plane, or with a warning of a field, did no better than predicting no change, and those with a gap of over 6 eV were about 1.2 eV off. The work and the dipole are unchecked. About a fifth of the library was added after this comparison: most of its magnets, ordered alloys and semimetals, every crystal of over 24 atoms, and those with Pr, Nd or a noble gas.", "properties": {"valence offset": {"bar": "missed, with a mean error in a change of 0.92 eV, against a bar of 0.35 and 1.76 for predicting no change", "least_change_taken_as_resolved": "0.95 eV"}, "conduction offset": {"bar": "missed, with a mean error in a change of 0.70 eV, against a bar of 0.35 and 1.42 for predicting no change", "least_change_taken_as_resolved": "0.95 eV"}}}, "known_limit": "Where our DFT code holds a lanthanide's 4f shell in the core, it uses pslibrary's PAW files with an added f projector. That projector was set by agreement with VASP, so a repeat in VASP isn't wholly independent. Our DFT code often warns that a k-mesh, which is shifted off Γ, lacks the crystal's symmetry. For 107 bulk crystals with that warning, the HSE06 gaps were within 0.1 eV of VASP's. Its effect on the slabs is untested.", "warnings": ["The 4f electrons of Lu are held in the core, as for a trivalent atom, by pslibrary's PAW files with an added f projector that was set by agreement with VASP.", "Nothing tests how far the two crystals would react in time, or whether this interface could be grown. Other faces, endings or oxygen contents can give very different values."], "caution": "Some of these results are doubtful; see the notes after them.", "substrate": {"formula": "LuNbO4", "space_group": "C2/c", "lattice_lengths_A": [6.954, 10.71, 5.019], "face": "(22-1)", "cells_in_the_ending": 1, "outer_planes_before_relaxing": "O, O₃ at 1.1 Å, Lu₂Nb₂ at 1.7 Å, O₃ at 2.3 Å", "on_the_relaxed_bare_face": "each element's outermost atom lies at a depth of 0.0 Å for O, 1.7 Å for Nb and 1.9 Å for Lu", "hse06_gap_eV": 5.2, "r2scan_rvv10_gap_without_spin_orbit_coupling_eV": 4.1, "spin_orbit_coupling_included": true, "bare_ionisation_energy_eV": 8.29, "bare_electron_affinity_eV": 3.09}, "film": {"formula": "HfO2", "space_group": "Fm-3m", "lattice_lengths_A": [5.038, 5.038, 5.038], "face": "(111)", "cells_in_the_ending": 1, "outer_planes_before_relaxing": "O, Hf at 0.7 Å, O at 1.5 Å, O at 2.9 Å", "on_the_relaxed_bare_face": "each element's outermost atom lies at a depth of 0.0 Å for O and 0.8 Å for Hf", "note": "The lattice lengths are the unstrained crystal's, and the bare levels the strained film's.", "hse06_gap_eV": 5.43, "r2scan_rvv10_gap_without_spin_orbit_coupling_eV": 4.29, "spin_orbit_coupling_included": true, "bare_ionisation_energy_eV": 7.53, "bare_electron_affinity_eV": 2.1}, "fit": "4 cells of HfO₂(111) on 1 of LuNbO₄(22-1), with [1-21] along [1-10], in 47.5 Å² and 168 atoms; the film is strained by +4.9% and +3.0% in the plane and −4.1% along its normal", "values": {"valence_offset_eV": 0.55, "conduction_offset_eV": 0.78, "work_of_separation_J_per_m2": 3.0, "shortest_distance_across_A": 2.16, "interface_dipole_eV": -0.21, "alignment": "staggered (type II), with the lower conduction edge in LuNbO₄ and the higher valence edge in HfO₂"}, "standard_errors": {}, "definitions": {"valence_offset_eV": "The film's valence edge less the substrate's.", "conduction_offset_eV": "The film's conduction edge less the substrate's.", "work_of_separation_J_per_m2": "The energy to part the interface into two relaxed slabs, with the film still strained.", "shortest_distance_across_A": "The shortest distance between an atom of the substrate and one of the film.", "interface_dipole_eV": "How far joining raises the film's levels against the substrate's, from where a common vacuum level puts them."}, "search": ["the learned potential PET-MAD, with D3's dispersion, relaxed 32 placings, and has a work of separation of 2.89 J/m² for this one", "LuNbO₄ ends, before relaxing and in one cell of its face, in O, O₃ at 1.1 Å, Lu₂Nb₂ at 1.7 Å, O₃ at 2.3 Å", "HfO₂ ends, before relaxing and in one cell of its face, in O, Hf at 0.7 Å, O at 1.5 Å, O at 2.9 Å"], "other_endings": [], "bonding": "shortest distance across 2.16 Å (O–Lu, the film's atom first); contacts within 1.17 times their covalent radii and 0.7 Å of both atoms' shortest: O–Lu 8.4 per nm² at 2.16–2.34 Å, Hf–O 12.6 per nm² at 2.18–2.64 Å, O–Nb 2.1 per nm² at 2.37 Å", "structure": {"cell_A": [[6.385, 0.0, 0.0], [-0.114, 7.436, 0.0], [0.0, 0.0, 53.76]], "symbols": "O O O O Nb Lu Lu Nb O O O O O O O O Nb Lu Lu Nb O O O O O O O O Nb Lu Lu Nb O O O O O O O O Nb Lu Lu Nb O O O O O O O O Nb Lu Lu Nb O O O O O O O O Nb Lu Lu Nb O O O O O O O O Nb Lu Lu Nb O O O O O Hf O O Hf O O Hf O O Hf O O Hf O O Hf O O Hf O O Hf O O Hf O O Hf O O Hf O O Hf O O Hf O O Hf O O Hf O O Hf O O Hf O O Hf O O Hf O O Hf O O Hf O O Hf O O Hf O O Hf O O Hf O O Hf O O Hf O O Hf O", "substrate_atoms": 84, "positions_from_the_learned_potential_A": [[4.04, 3.95, 7.01], [2.68, 6.44, 8.06], [0.33, 4.42, 8.1], [0.21, 0.34, 8.24], [0.98, 6.11, 8.68], [4.4, 0.35, 8.9], [0.99, 2.43, 8.92], [4.39, 4.17, 8.68], [5.17, 2.45, 9.2], [5.03, 5.9, 9.45], [2.69, 3.79, 9.47], [2.45, 0.92, 9.9], [1.12, 5.86, 10.54], [0.73, 2.74, 11.01], [4.83, 0.65, 11.05], [4.63, 4.1, 11.39], [5.39, 2.41, 11.65], [2.36, 4.28, 11.66], [5.58, 6.09, 11.73], [2.54, 0.53, 11.75], [3.24, 6.29, 12.16], [3.16, 2.24, 12.34], [0.83, 0.28, 12.41], [0.47, 4.61, 12.9], [5.58, 2.14, 13.47], [5.22, 6.49, 13.93], [2.9, 4.46, 13.98], [2.81, 0.47, 14.21], [3.5, 6.19, 14.55], [0.5, 0.62, 14.62], [3.72, 2.48, 14.66], [0.6, 4.34, 14.73], [1.41, 2.63, 15.07], [1.2, 6.07, 15.3], [5.27, 4.04, 15.36], [5.02, 0.96, 15.81], [3.63, 5.92, 16.39], [3.38, 2.84, 16.84], [1.06, 0.81, 16.9], [0.86, 4.25, 17.13], [1.66, 2.54, 17.47], [4.93, 4.41, 17.54], [1.77, 6.27, 17.58], [5.15, 0.69, 17.64], [5.84, 6.42, 17.99], [5.75, 2.42, 18.22], [3.43, 0.39, 18.27], [3.07, 4.75, 18.73], [1.8, 2.27, 19.3], [1.43, 6.63, 19.76], [5.49, 4.6, 19.81], [5.41, 0.61, 20.04], [6.1, 6.33, 20.38], [3.09, 0.76, 20.45], [6.32, 2.62, 20.49], [3.2, 4.48, 20.56], [4.0, 2.77, 20.9], [3.8, 6.21, 21.13], [1.48, 4.18, 21.19], [1.23, 1.1, 21.64], [6.23, 6.05, 22.21], [5.97, 3.0, 22.69], [3.64, 0.96, 22.75], [3.46, 4.39, 22.95], [4.25, 2.68, 23.31], [1.15, 4.55, 23.4], [4.37, 6.4, 23.41], [1.36, 0.84, 23.49], [2.04, 6.56, 23.83], [1.98, 2.57, 24.05], [6.01, 0.54, 24.08], [5.7, 4.89, 24.64], [4.43, 2.48, 25.14], [4.02, 6.72, 25.57], [1.71, 4.78, 25.73], [1.57, 0.74, 25.83], [2.31, 6.54, 26.24], [5.63, 0.87, 26.31], [2.55, 2.75, 26.37], [5.83, 4.6, 26.47], [0.21, 2.86, 26.86], [0.02, 6.34, 27.01], [4.09, 4.36, 27.14], [2.4, 6.29, 28.11], [1.77, 4.5, 46.75], [3.8, 4.68, 46.02], [2.83, 2.69, 45.34], [3.84, 4.6, 43.94], [2.81, 2.73, 43.25], [1.71, 4.6, 42.59], [2.8, 2.75, 41.11], [1.7, 4.61, 40.45], [3.83, 4.61, 39.79], [1.7, 4.61, 38.32], [3.83, 4.61, 37.66], [2.8, 2.75, 37.0], [3.83, 4.61, 35.53], [2.8, 2.75, 34.87], [1.7, 4.61, 34.21], [2.69, 2.74, 32.67], [1.69, 4.5, 32.12], [3.97, 4.58, 31.46], [1.89, 5.1, 30.19], [3.67, 4.56, 29.28], [2.3, 3.13, 28.53], [1.82, 0.78, 46.75], [3.86, 0.96, 46.02], [2.77, 6.41, 45.34], [3.9, 0.88, 43.94], [2.75, 6.45, 43.25], [1.77, 0.88, 42.59], [2.74, 6.47, 41.11], [1.76, 0.89, 40.45], [3.89, 0.89, 39.79], [1.76, 0.89, 38.32], [3.89, 0.89, 37.66], [2.74, 6.47, 37.0], [3.89, 0.89, 35.53], [2.74, 6.47, 34.87], [1.76, 0.89, 34.21], [2.55, 6.44, 32.67], [1.69, 0.82, 32.07], [4.0, 0.85, 31.55], [1.92, 0.78, 29.93], [3.85, 0.85, 29.3], [3.73, 1.16, 27.35], [4.99, 2.64, 46.75], [0.64, 2.82, 46.02], [6.05, 0.83, 45.34], [0.68, 2.74, 43.94], [6.03, 0.87, 43.25], [4.93, 2.74, 42.59], [6.02, 0.89, 41.11], [4.92, 2.75, 40.45], [0.67, 2.75, 39.79], [4.92, 2.75, 38.32], [0.67, 2.75, 37.66], [6.02, 0.89, 37.0], [0.67, 2.75, 35.53], [6.02, 0.89, 34.87], [4.93, 2.75, 34.21], [6.13, 1.07, 32.81], [4.94, 2.72, 32.07], [0.56, 2.8, 31.17], [4.6, 2.7, 29.85], [0.45, 2.69, 29.14], [6.08, 0.88, 28.62], [4.93, 6.36, 46.75], [0.58, 6.54, 46.02], [5.99, 4.55, 45.34], [0.62, 6.46, 43.94], [5.97, 4.59, 43.25], [4.88, 6.46, 42.59], [5.96, 4.61, 41.11], [4.87, 6.47, 40.45], [0.61, 6.47, 39.79], [4.87, 6.47, 38.32], [0.61, 6.47, 37.66], [5.96, 4.61, 37.0], [0.61, 6.47, 35.53], [5.96, 4.61, 34.87], [4.87, 6.47, 34.21], [6.07, 4.6, 32.75], [4.77, 6.43, 32.04], [0.24, 6.71, 31.26], [4.53, 6.45, 29.75], [0.52, 6.45, 29.23], [6.05, 4.57, 28.81]], "relaxed_positions_A": [[4.04, 3.95, 7.01], [2.68, 6.44, 8.06], [0.33, 4.42, 8.1], [0.21, 0.34, 8.24], [0.98, 6.11, 8.68], [4.4, 0.35, 8.9], [0.99, 2.43, 8.92], [4.39, 4.17, 8.68], [5.17, 2.45, 9.2], [5.03, 5.9, 9.45], [2.69, 3.79, 9.47], [2.45, 0.92, 9.9], [1.12, 5.86, 10.54], [0.73, 2.74, 11.01], [4.83, 0.65, 11.05], [4.63, 4.1, 11.39], [5.39, 2.41, 11.65], [2.36, 4.28, 11.66], [5.58, 6.09, 11.73], [2.54, 0.53, 11.75], [3.24, 6.29, 12.16], [3.16, 2.24, 12.34], [0.83, 0.28, 12.41], [0.47, 4.61, 12.9], [5.58, 2.14, 13.47], [5.22, 6.49, 13.93], [2.9, 4.46, 13.98], [2.81, 0.47, 14.21], [3.5, 6.19, 14.55], [0.5, 0.62, 14.62], [3.72, 2.48, 14.66], [0.6, 4.34, 14.73], [1.41, 2.63, 15.07], [1.2, 6.07, 15.3], [5.27, 4.04, 15.36], [5.02, 0.96, 15.81], [3.63, 5.92, 16.39], [3.38, 2.84, 16.84], [1.06, 0.81, 16.9], [0.86, 4.25, 17.13], [1.66, 2.54, 17.47], [4.93, 4.41, 17.54], [1.77, 6.27, 17.58], [5.15, 0.69, 17.64], [5.84, 6.42, 17.99], [5.75, 2.42, 18.22], [3.43, 0.39, 18.27], [3.07, 4.75, 18.73], [1.8, 2.27, 19.3], [1.43, 6.63, 19.76], [5.49, 4.6, 19.81], [5.41, 0.61, 20.04], [6.1, 6.33, 20.38], [3.09, 0.76, 20.45], [6.32, 2.62, 20.49], [3.2, 4.48, 20.56], [4.0, 2.77, 20.9], [3.8, 6.21, 21.13], [1.48, 4.18, 21.19], [1.23, 1.1, 21.64], [6.23, 6.05, 22.22], [5.98, 3.0, 22.67], [3.66, 0.95, 22.73], [3.46, 4.39, 22.97], [4.26, 2.68, 23.3], [1.15, 4.54, 23.38], [4.37, 6.4, 23.39], [1.34, 0.83, 23.48], [2.04, 6.56, 23.81], [1.96, 2.56, 24.05], [5.99, 0.54, 24.07], [5.69, 4.89, 24.6], [4.43, 2.49, 25.13], [4.03, 6.72, 25.54], [1.71, 4.76, 25.69], [1.56, 0.73, 25.83], [2.32, 6.52, 26.19], [5.63, 0.87, 26.28], [2.55, 2.74, 26.34], [5.81, 4.58, 26.42], [0.21, 2.85, 26.82], [0.0, 6.32, 26.97], [4.07, 4.37, 27.09], [2.4, 6.32, 28.07], [1.76, 4.48, 46.7], [3.8, 4.66, 45.96], [2.83, 2.67, 45.29], [3.84, 4.58, 43.88], [2.8, 2.71, 43.2], [1.71, 4.58, 42.54], [2.79, 2.73, 41.05], [1.7, 4.59, 40.39], [3.83, 4.59, 39.73], [1.7, 4.59, 38.26], [3.83, 4.59, 37.6], [2.8, 2.73, 36.94], [3.83, 4.59, 35.48], [2.79, 2.73, 34.82], [1.7, 4.59, 34.16], [2.68, 2.72, 32.62], [1.68, 4.49, 32.05], [3.96, 4.55, 31.42], [1.89, 5.1, 30.13], [3.68, 4.54, 29.22], [2.29, 3.13, 28.48], [1.82, 0.76, 46.7], [3.85, 0.94, 45.96], [2.77, 6.39, 45.29], [3.9, 0.86, 43.88], [2.75, 6.43, 43.2], [1.77, 0.86, 42.54], [2.74, 6.45, 41.05], [1.76, 0.87, 40.39], [3.89, 0.87, 39.73], [1.76, 0.88, 38.26], [3.89, 0.87, 37.6], [2.74, 6.45, 36.94], [3.89, 0.88, 35.48], [2.74, 6.45, 34.82], [1.76, 0.87, 34.16], [2.56, 6.43, 32.62], [1.7, 0.81, 32.01], [4.0, 0.84, 31.51], [1.91, 0.78, 29.89], [3.85, 0.83, 29.25], [3.76, 1.19, 27.31], [4.99, 2.62, 46.7], [0.63, 2.8, 45.96], [6.05, 0.81, 45.29], [0.68, 2.72, 43.88], [6.02, 0.85, 43.2], [4.93, 2.72, 42.54], [6.01, 0.88, 41.05], [4.92, 2.73, 40.39], [0.67, 2.73, 39.73], [4.92, 2.73, 38.26], [0.67, 2.73, 37.6], [6.02, 0.87, 36.94], [0.67, 2.73, 35.48], [6.01, 0.87, 34.82], [4.92, 2.73, 34.16], [6.13, 1.06, 32.76], [4.94, 2.7, 32.02], [0.56, 2.79, 31.13], [4.6, 2.69, 29.8], [0.45, 2.68, 29.1], [6.07, 0.86, 28.58], [4.93, 6.34, 46.7], [0.58, 6.52, 45.96], [5.99, 4.53, 45.29], [0.62, 6.44, 43.88], [5.97, 4.57, 43.2], [4.87, 6.44, 42.54], [5.96, 4.59, 41.05], [4.86, 6.45, 40.39], [0.61, 6.45, 39.73], [4.86, 6.45, 38.26], [0.61, 6.45, 37.6], [5.96, 4.59, 36.94], [0.61, 6.45, 35.48], [5.96, 4.59, 34.82], [4.87, 6.45, 34.16], [6.06, 4.59, 32.71], [4.76, 6.4, 31.98], [0.25, 6.69, 31.22], [4.53, 6.43, 29.72], [0.52, 6.44, 29.18], [6.05, 4.56, 28.78]], "largest_force_eV_per_A": 0.03}, "notes_on_the_results": {"warnings": ["The joined cell has rearranged, moving an atom of O in HfO₂ by 2.7 Å, and another search could end elsewhere.", "The crystals have begun to react or mix, and the values include that. These atoms have lost at least half of their shortest bonds to their own crystal, and are bonded to the other: 1 O of HfO₂ (from Hf to Lu)."]}, "run_times": ["structure search with the learned potential PET-MAD and D3 (168 atoms): 751 s on 16 vCPUs (AMD EPYC).", "r²SCAN+rVV10 potentials and edges of a bulk crystal in our DFT code (12 atoms): 8 s on 16 vCPUs (AMD EPYC).", "HSE06 band edges of a bulk crystal in our DFT code (12 atoms): 42 s on 16 vCPUs (AMD EPYC).", "r²SCAN+rVV10 potentials and edges of a bulk crystal in our DFT code (3 atoms): 7 s on 16 vCPUs (Intel Xeon).", "HSE06 band edges of a bulk crystal in our DFT code (3 atoms): 8 s on 16 vCPUs (Intel Xeon).", "r²SCAN+rVV10 relaxation of a slab in our DFT code, 2 runs (84 to 168 atoms): 481 to 2,106 s each on 16 vCPUs (AMD EPYC, Intel Xeon).", "r²SCAN+rVV10 single point of a slab in our DFT code, 2 runs (84 to 168 atoms): 112 to 910 s each on 16 vCPUs (AMD EPYC).", "r²SCAN+rVV10 relaxation of a slab in our DFT code (84 atoms): 78 s on 16 vCPUs (AMD EPYC).", "r²SCAN+rVV10 single point of a slab in our DFT code (84 atoms): 81 s on 16 vCPUs (AMD EPYC)."]}